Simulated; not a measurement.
{"formula": "MgTeO3", "space_group": "Pnma", "property": "Bader charges", "method": {"name": "r²SCAN, with Bader's analysis of the density", "program": "our DFT code", "known_error": "In our tests on over 100 crystals, our DFT code's and VASP's mean charges of an element differed by 0.01 e in the median, and by about 0.3 e at most, in perchlorates, where our DFT code's match a calculation with all the electrons."}, "notes": ["A Bader charge is not an oxidation state: in a salt it's usually smaller, and in an alloy it also counts how the atoms share the space.", "Our own script averages the atoms' charges, and gives any maximum of the density on a bond between two like atoms of a non-metal or metalloid to those atoms.", "The values leave out spin–orbit coupling.", "The remaining notes are on the crystal's structure and ground state.", "The gap in r²SCAN is typically 20 to 30% too narrow, by our tests."], "caution": "The crystal's structure or ground state is in some doubt; see the notes after the results.", "structure": {"cell": {"a": 5.999, "b": 7.641, "c": 5.292}, "sites": [["Mg", "4a", 0, 0, 0], ["Te", "4c", 0.009, 0.25, 0.4871], ["O", "4c", 0.4477, 0.25, 0.6604], ["O", "8d", 0.1814, 0.5672, 0.6413]], "relaxed_in": "r²SCAN", "starting_structure": "a guess, made by putting other elements into another crystal's structure, and relaxing or resizing it with learned potentials"}, "values": {"mean_charges_e": {"Mg": 1.77, "Te": 2.35, "O": -1.37}, "mean_basin_volumes_Å3": {"Mg": 4.9, "Te": 14.7, "O": 13.7}}, "ground_state": {"method": "r²SCAN", "program": "our DFT code", "energy_above_hull_meV_per_atom": 62, "magnetic_order": "none"}, "notes_on_the_results": {"notes": ["The remaining notes are on the crystal's structure and ground state.", "Only estimates put some other structures of this formula higher, so one may still be lower. They rest partly on a stored DFT result in our DFT code's r²SCAN+rVV10, shifted by a fit to the scale of our DFT code's r²SCAN, and partly on a structure that a learned potential relaxed, and DFT didn't."]}, "run_times": {"this_property": ["Our DFT code, r²SCAN single point with Bader charges (20 atoms, 160 k-points): 27 s on 4 vCPUs (AMD EPYC)."]}}